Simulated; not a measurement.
{"formula": "Y2(SeO3)3", "space_group": "P-1", "property": "orbital make-up of the electronic states", "method": {"name": "r²SCAN, with Löwdin's projections of the states", "program": "our DFT code", "known_error": "In our tests on 61 crystals, our DFT code and VASP agreed within 0.05 eV on a centre and 1 point on a share nine times in ten, but another choice of orbitals often changes a share by 10 to 60% of itself, and typically moves a centre by 0.1 eV, or by 0.3 for an early metal's d and 0.7 for a metal's p."}, "notes": ["Our DFT code projects the states on free atoms' orbitals, made orthogonal by Löwdin's method, and our own script averages over energy, so counts and shares are approximate.", "A shell's centre is the mean energy of the middle 80% of its filled states, over all its element's atoms, and its marks are the means around their 10% and 90% points. Its count includes its share of the bonds, so a formally empty shell has one too.", "What a shell has below the lowest energy that is counted, as in the 2s bands of N, O and F, is left out, so its count can be short.", "Energies are from the valence-band top, and states are counted down to −12 eV. A shell may have gaps between its marks, so its centre is a mean and needn't be a level. Weight in a distant band can pull a mark far out, and the centre too.", "The shares of the highest filled and the lowest empty state are means over any states that are degenerate with them. Those within 0.3 eV can differ, since a flatter band nearby can outweigh that state.", "The rest of the states lies in shells that aren't named, such as most elements' outer s, or in no orbital, as between the atoms. Most metals' empty p shells aren't projected on, so their neighbours' counts and shares take in part of that weight.", "The d shell of Y is wide enough to take in part of the neighbours' states, so its weight in the filled states can be too high.", "These states are calculated without spin–orbit coupling, which would split Se 4p.", "The remaining notes are on the crystal's structure and ground state.", "The gap in r²SCAN is typically 20 to 30% too narrow, by our tests."], "caution": "The crystal's structure or ground state is in some doubt; see the notes after the results.", "structure": {"cell": {"a": 7.026, "b": 8.078, "c": 8.993, "alpha": 71.35, "beta": 70, "gamma": 66.05}, "sites": [["Y", "2i", 0.1656, 0.2721, 0.4102], ["Y", "2i", 0.2408, 0.7372, 0.798], ["Se", "2i", 0.0739, 0.2245, 0.8014], ["Se", "2i", 0.3529, 0.2501, 0.0345], ["Se", "2i", 0.3876, 0.7605, 0.4129], ["O", "2i", 0.0167, 0.5945, 0.3495], ["O", "2i", 0.0941, 0.2874, 0.15], ["O", "2i", 0.1395, 0.0585, 0.6946], ["O", "2i", 0.1474, 0.7931, 0.0534], ["O", "2i", 0.1575, 0.7496, 0.5605], ["O", "2i", 0.33, 0.4354, 0.8826], ["O", "2i", 0.3433, 0.9867, 0.3459], ["O", "2i", 0.4335, 0.3058, 0.1662], ["O", "2i", 0.4664, 0.2926, 0.448]], "relaxed_in": "r²SCAN", "starting_structure": "a guess, made by putting other elements into another crystal's structure, and relaxing or resizing it with learned potentials"}, "values": {"filled_shells": {"Y 4d": {"electrons_per_atom": 1.1, "centre_eV": -3.15, "lower_mark_eV": -6.6, "upper_mark_eV": -1.0}, "Se 4p": {"electrons_per_atom": 2.1, "centre_eV": -4.67, "lower_mark_eV": -6.1, "upper_mark_eV": -1.0}, "O 2p": {"electrons_per_atom": 4.9, "centre_eV": -2.45, "lower_mark_eV": -5.8, "upper_mark_eV": -0.6}}, "shares_within_0.3_eV_of_the_valence_band_top_percent": {"O 2p": 76, "Se 4p": 11, "Y 4d": 2, "the rest": 12}, "shares_within_0.3_eV_of_the_conduction_band_bottom_percent": {"Se 4p": 49, "O 2p": 21, "Y 4d": 12, "the rest": 19}, "shares_of_the_highest_filled_state_percent": {"O 2p": 74, "Se 4p": 12, "Y 4d": 2, "the rest": 12}, "shares_of_the_lowest_empty_state_percent": {"Se 4p": 51, "O 2p": 21, "Y 4d": 8, "the rest": 20}}, "ground_state": {"method": "r²SCAN", "program": "our DFT code", "energy_above_hull_meV_per_atom": 0, "magnetic_order": "none"}, "notes_on_the_results": {"notes": ["The remaining notes are on the crystal's structure and ground state.", "Learned potentials relaxed some other structures of this formula and put them higher, and DFT didn't calculate them, so one may still be lower."]}, "run_times": {"this_property": ["Our DFT code, r²SCAN single point with density of states (28 atoms, 48 k-points, 504-point k-mesh for the density of states): 1.9 min on 16 vCPUs (AMD EPYC)."]}}